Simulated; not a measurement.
{"formula": "Sr2Pd6Si", "space_group": "R-3m", "property": "orbital make-up of the electronic states", "method": {"name": "r²SCAN, with Löwdin's projections of the states", "program": "our DFT code", "known_error": "In our tests on 61 crystals, our DFT code and VASP agreed within 0.05 eV on a centre and 1 point on a share nine times in ten, but another choice of orbitals often changes a share by 10 to 60% of itself, and typically moves a centre by 0.1 eV, or by 0.3 for an early metal's d and 0.7 for a metal's p."}, "notes": ["Our DFT code projects the states on free atoms' orbitals, made orthogonal by Löwdin's method, and our own script averages over energy, so counts and shares are approximate.", "A shell's centre is the mean energy of the middle 80% of its filled states, over all its element's atoms, and its marks are the means around their 10% and 90% points. Its count includes its share of the bonds, so a formally empty shell has one too.", "Energies are from the Fermi level, and states are counted down to −12 eV, or −17 for Si 3p. A shell may have gaps between its marks, so its centre is a mean and needn't be a level. Weight in a distant band can pull a mark far out, and the centre too.", "Densities of states are of both spins, and are converged to about 5%, except beside narrow peaks and in dips. Those at the Fermi level are averaged over about 0.1 eV, so beside a steep edge they take in its tail.", "The rest of the states lies in shells that aren't named, such as most elements' outer s, or in no orbital, as between the atoms. Most metals' empty p shells aren't projected on, so their neighbours' counts and shares take in part of that weight.", "The empty d shell of Sr is projected on for the shares, and not for the counts.", "The d shell of Sr is wide enough to take in part of the neighbours' states, so its weight at the Fermi level can be too high."], "structure": {"cell": {"a": 5.903, "c": 16.602}, "sites": [["Sr", "6c", 0, 0, 0.2677], ["Pd", "18h", 0.1646, 0.8354, 0.5668], ["Si", "3a", 0, 0, 0]], "relaxed_in": "r²SCAN", "starting_structure": "a guess, made by putting other elements into another crystal's structure, and relaxing or resizing it with learned potentials"}, "values": {"filled_shells": {"Pd 4d": {"electrons_per_atom": 9.5, "centre_eV": -2.8, "lower_mark_eV": -4.3, "upper_mark_eV": -1.5}, "Si 3p": {"electrons_per_atom": 2.9, "centre_eV": -3.77, "lower_mark_eV": -5.4, "upper_mark_eV": -0.6}}, "states_at_the_fermi_level_per_eV_per_atom": 0.23, "mean_states_per_eV_per_atom_in_ranges_from_the_fermi_level": {"−1.5 to 0 eV": 0.6, "−0.3 to 0 eV": 0.19, "0 to 0.3 eV": 0.22, "0 to 1.5 eV": 0.31}, "shares_at_the_fermi_level_percent": {"Pd 4d": 38, "Si 3p": 22, "Sr 4d": 13, "the rest": 27}, "states_at_the_fermi_level_per_eV_per_atom_of_its_element": {"Sr 4d": 0.14, "Pd 4d": 0.13, "Si 3p": 0.46}}, "ground_state": {"method": "r²SCAN", "program": "our DFT code", "energy_above_hull_meV_per_atom": 0, "magnetic_order": "none"}, "notes_on_the_results": {"notes": ["Within 1.5 eV of the Fermi level the density of states, per eV and atom and averaged over about 0.1 eV, is highest (1.29) at the lower end of that range. Within 1.5 eV of the Fermi level it is lowest (0.17) at −0.25 eV."]}, "run_times": {"this_property": ["Our DFT code, r²SCAN single point with density of states, 2 runs (9 atoms, 7×7×7 k-mesh, 14×14×14 k-mesh for the density of states): 19 to 21 s each on 16 vCPUs (AMD EPYC).", "Of these, the runs added for the analysis of the shells (methods run: r²SCAN) used 5.6 vCPU-minutes.", "Of these, the runs added for the analysis of the Fermi level (methods run: r²SCAN) used 5.1 vCPU-minutes.", "A calculation may also rest on runs that weren't added for it."]}}